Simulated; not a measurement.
{"material": "P4₂/mnm MgH₂(100) on Fm-3m ZrO₂(111)", "family": "junctions of semiconductors and insulators", "design": {"substrate": "ZrO2 Fm-3m", "film": "MgH2", "fit": 1}, "method": "One abrupt interface between two stoichiometric slabs in vacuum, at 0 K, with the film strained to the substrate. Indices are on the axes of each space group's standard setting. Each crystal was relaxed beforehand in r²SCAN+rVV10 in VASP. The learned potential PET-MAD ranked its faces and endings, and with D3 chose the arrangement, and but for magnetic metals and some other magnets set the film's thinning and inner displacements and each slab's far face, which DFT holds as they are. r²SCAN+rVV10 in our DFT code (PAW, 480 eV, dipole correction) relaxed up to 6 Å on each side of the interface, and the same atoms of each slab alone, for up to three pairs of endings. The values are those of the pair with the highest work of separation less the cost of its two cuts, which is the potential's less what the bare slabs gain in DFT. Band edges are those of the unstrained bulk crystals in HSE06, plus any spin–orbit shift from r²SCAN in VASP, lined up by the atoms' potentials in each slab's middle, and followed to the interface along any field there.", "check_against_measurements": {"summary": "The valence offsets were compared with published measurements on 103 pairs, whatever face was measured, and the conduction offsets on 40, many of them derived from measured gaps. They were 0.91 and 0.93 eV off (root mean square). Half of the valence offsets were within 0.38 eV, but 19 missed by over 1 eV, and the worst by 3.9 eV. Sorted afterwards, those with a face that is said to be made neutral by a partly filled plane, or with a warning of a field, did no better than predicting no change, and those with a gap of over 6 eV were about 1.2 eV off. The work and the dipole are unchecked. About a fifth of the library was added after this comparison: most of its magnets, ordered alloys and semimetals, every crystal of over 24 atoms, and those with Pr, Nd or a noble gas.", "properties": {"valence offset": {"bar": "missed, with a mean error in a change of 0.92 eV, against a bar of 0.35 and 1.76 for predicting no change", "least_change_taken_as_resolved": "0.95 eV"}, "conduction offset": {"bar": "missed, with a mean error in a change of 0.70 eV, against a bar of 0.35 and 1.42 for predicting no change", "least_change_taken_as_resolved": "0.95 eV"}}}, "known_limit": "Our DFT code often warns that a k-mesh, which is shifted off Γ, lacks the crystal's symmetry. For 107 bulk crystals with that warning, the HSE06 gaps were within 0.1 eV of VASP's. Its effect on the slabs is untested.", "warnings": ["Nothing tests how far the two crystals would react in time, or whether this interface could be grown. Other faces, endings or oxygen contents can give very different values."], "caution": "Some of these results are doubtful; see the notes after them.", "substrate": {"formula": "ZrO2", "space_group": "Fm-3m", "lattice_lengths_A": [5.081, 5.081, 5.081], "face": "(111)", "cells_in_the_ending": 1, "outer_planes_before_relaxing": "O, Zr at 0.7 Å, O at 1.5 Å, O at 2.9 Å", "on_the_relaxed_bare_face": "each element's outermost atom lies at a depth of 0.0 Å for O and 0.8 Å for Zr", "hse06_gap_eV": 5.0, "r2scan_rvv10_gap_without_spin_orbit_coupling_eV": 3.89, "spin_orbit_coupling_included": true, "bare_ionisation_energy_eV": 7.88, "bare_electron_affinity_eV": 2.89}, "film": {"formula": "MgH2", "space_group": "P4_2/mnm", "lattice_lengths_A": [4.468, 4.468, 2.988], "face": "(100)", "cells_in_the_ending": 1, "outer_planes_before_relaxing": "H, Mg at 0.9 Å, H at 1.7 Å, H at 2.2 Å", "on_the_relaxed_bare_face": "each element's outermost atom lies at a depth of 0.0 Å for H and 1.0 Å for Mg", "note": "The lattice lengths are the unstrained crystal's, and the bare levels the strained film's.", "hse06_gap_eV": 4.88, "r2scan_rvv10_gap_without_spin_orbit_coupling_eV": 4.37, "spin_orbit_coupling_included": false, "bare_ionisation_energy_eV": 7.15, "bare_electron_affinity_eV": 2.27}, "fit": "4 cells of MgH₂(100) on 5 of ZrO₂(111), with [001] along [1-21], in 55.9 Å² and 213 atoms; the film is strained by +4.1% and +0.5% in the plane and −1.9% along its normal", "values": {"valence_offset_eV": 0.52, "conduction_offset_eV": 0.41, "work_of_separation_J_per_m2": 1.26, "shortest_distance_across_A": 1.95, "interface_dipole_eV": -0.21, "alignment": "staggered (type II), with the lower conduction edge in ZrO₂ and the higher valence edge in MgH₂"}, "standard_errors": {}, "definitions": {"valence_offset_eV": "The film's valence edge less the substrate's.", "conduction_offset_eV": "The film's conduction edge less the substrate's.", "work_of_separation_J_per_m2": "The energy to part the interface into two relaxed slabs, with the film still strained.", "shortest_distance_across_A": "The shortest distance between an atom of the substrate and one of the film.", "interface_dipole_eV": "How far joining raises the film's levels against the substrate's, from where a common vacuum level puts them."}, "search": ["the learned potential PET-MAD, with D3's dispersion, relaxed 32 placings, and has a work of separation of 1.38 J/m² for this one", "ZrO₂ ends, before relaxing and in one cell of its face, in O, Zr at 0.7 Å, O at 1.5 Å, O at 2.9 Å", "MgH₂ ends, before relaxing and in one cell of its face, in H, Mg at 0.9 Å, H at 1.7 Å, H at 2.2 Å"], "other_endings": [], "bonding": "shortest distance across 1.95 Å (Mg–O, the film's atom first); contacts within 1.17 times their covalent radii and 0.7 Å of both atoms' shortest: Mg–O 7.2 per nm² at 1.95–2.05 Å, H–Zr 7.2 per nm² at 2.00–2.19 Å", "structure": {"cell_A": [[0.0, 6.223, 0.0], [-8.982, -3.111, 0.0], [0.0, 0.0, 53.76]], "symbols": "O Zr O O Zr O O Zr O O Zr O O Zr O O Zr O O Zr O O Zr O O Zr O O Zr O O Zr O O Zr O O Zr O O Zr O O Zr O O Zr O O Zr O O Zr O O Zr O O Zr O O Zr O O Zr O O Zr O O Zr O O Zr O O Zr O O Zr O O Zr O O Zr O O Zr O O Zr O O Zr O O Zr O O Zr O O Zr O H Mg H H Mg H H Mg H H Mg H H Mg H H Mg H H Mg H H Mg H H Mg H H Mg H H Mg H H Mg H H Mg H H Mg H H Mg H H Mg H H Mg H H Mg H H Mg H H Mg H H Mg H H Mg H H Mg H H Mg H H Mg H H Mg H H Mg H H Mg H H Mg H H Mg H H Mg H H Mg H H Mg H H Mg H H Mg H H Mg H", "substrate_atoms": 105, "positions_from_the_learned_potential_A": [[-7.18, 2.07, 7.05], [-7.19, -0.01, 7.85], [-5.39, 1.04, 8.59], [-7.18, -0.0, 9.99], [-5.39, 1.03, 10.74], [-7.18, 2.07, 11.47], [-5.39, 1.04, 12.94], [-7.19, 2.07, 13.67], [-7.19, 0.0, 14.41], [-7.19, 2.07, 15.87], [-7.19, 0.0, 16.61], [-5.39, 1.04, 17.34], [-7.19, 0.0, 18.81], [-5.39, 1.04, 19.54], [-7.19, 2.07, 20.27], [-5.47, 1.15, 21.79], [-7.23, 2.09, 22.4], [-7.29, 0.01, 23.24], [-7.36, 1.95, 25.12], [-7.01, -0.11, 25.38], [-5.33, 1.11, 26.58], [-3.59, 2.07, 7.05], [-3.59, -0.01, 7.85], [-1.79, 1.04, 8.59], [-3.59, -0.0, 9.99], [-1.8, 1.03, 10.74], [-3.59, 2.07, 11.47], [-1.8, 1.04, 12.94], [-3.59, 2.07, 13.67], [-3.59, 0.0, 14.41], [-3.59, 2.07, 15.87], [-3.59, 0.0, 16.61], [-1.8, 1.04, 17.34], [-3.59, 0.0, 18.81], [-1.8, 1.04, 19.54], [-3.59, 2.07, 20.27], [-1.7, 1.14, 21.78], [-3.54, 1.99, 22.47], [-3.58, -0.06, 22.56], [-3.58, 1.77, 24.63], [-3.59, -0.1, 25.72], [-1.79, 1.02, 26.46], [-5.39, -1.04, 7.05], [-5.39, 3.1, 7.85], [-3.59, 4.15, 8.59], [-5.39, 3.11, 9.99], [-3.6, 4.15, 10.74], [-5.39, -1.04, 11.47], [-3.59, 4.15, 12.94], [-5.39, -1.04, 13.67], [-5.39, 3.11, 14.41], [-5.39, -1.04, 15.87], [-5.39, 3.11, 16.61], [-3.59, 4.15, 17.34], [-5.39, 3.11, 18.81], [-3.59, 4.15, 19.54], [-5.39, -1.04, 20.27], [-3.61, 3.97, 21.8], [-5.36, -1.02, 22.45], [-5.57, 3.18, 23.42], [-5.22, -0.44, 24.46], [-5.32, 2.87, 25.42], [-3.65, 4.07, 25.7], [-8.98, -1.04, 7.05], [-0.0, 6.21, 7.85], [-7.18, -2.08, 8.59], [-8.98, 3.11, 9.99], [-7.19, -2.08, 10.74], [-8.98, -1.04, 11.47], [-7.19, -2.07, 12.94], [0.0, 2.07, 13.67], [-0.0, 0.0, 14.41], [0.0, 2.07, 15.87], [-0.0, 0.0, 16.61], [-7.19, -2.07, 17.34], [-0.0, 0.0, 18.81], [-7.19, -2.07, 19.54], [0.0, 2.07, 20.27], [-7.19, -2.08, 21.7], [-8.94, -1.04, 22.43], [-8.87, 3.12, 23.29], [-8.84, -1.11, 25.07], [-0.18, 6.12, 25.47], [-6.32, -1.87, 26.34], [-1.79, 5.19, 7.05], [-1.8, 3.1, 7.85], [-8.98, 1.04, 8.59], [-1.8, 3.11, 9.99], [-0.0, 4.15, 10.74], [-1.8, 5.18, 11.47], [-0.0, 4.15, 12.94], [-1.8, 5.19, 13.67], [-1.8, 3.11, 14.41], [-1.8, 5.19, 15.87], [-1.8, 3.11, 16.61], [-0.0, 4.15, 17.34], [-1.8, 3.11, 18.81], [0.0, 4.15, 19.54], [-1.8, 5.19, 20.27], [-0.01, 4.15, 21.71], [-1.81, 5.16, 22.48], [-1.67, 3.16, 23.43], [-1.95, -0.56, 24.5], [-1.88, 2.9, 25.53], [-0.93, 4.39, 26.53], [-1.53, -0.28, 46.71], [-2.06, 1.28, 45.75], [-7.65, 2.83, 44.92], [-0.85, 1.28, 44.33], [-8.91, 2.84, 43.51], [-8.06, -1.83, 42.65], [-1.31, -0.27, 42.17], [-2.18, 1.28, 41.33], [-7.54, 2.84, 40.48], [-0.81, 1.29, 39.99], [-8.92, 2.84, 39.14], [-8.04, -1.83, 38.29], [-1.3, -0.28, 37.8], [-2.18, 1.28, 36.95], [-7.54, 2.84, 36.1], [-0.81, 1.29, 35.61], [-8.92, 2.84, 34.76], [-8.04, -1.83, 33.91], [-1.3, -0.28, 33.42], [-2.19, 1.28, 32.57], [-7.54, 2.84, 31.77], [-0.78, 1.28, 31.3], [-8.88, 2.84, 30.42], [-8.02, -1.8, 29.71], [-1.35, -0.26, 29.17], [-2.18, 1.3, 28.37], [-8.34, 3.17, 27.41], [-6.02, 2.83, 46.71], [-6.55, -1.84, 45.75], [-3.16, 2.83, 44.92], [-5.34, -1.83, 44.33], [-4.42, 2.84, 43.51], [-3.57, 4.39, 42.65], [-5.8, 2.84, 42.17], [-6.67, -1.83, 41.33], [-3.05, 2.84, 40.48], [-5.3, -1.82, 39.99], [-4.43, 2.84, 39.14], [-3.55, 4.4, 38.29], [-5.8, 2.83, 37.8], [-6.67, -1.83, 36.95], [-3.05, 2.84, 36.1], [-5.3, -1.82, 35.61], [-4.43, 2.84, 34.76], [-3.55, 4.4, 33.91], [-5.8, 2.83, 33.42], [-6.67, -1.83, 32.58], [-3.08, 2.82, 31.74], [-5.31, 4.37, 31.24], [-4.46, 2.85, 30.37], [-3.45, 4.33, 29.65], [-5.87, 2.89, 28.91], [-7.03, -1.82, 28.14], [-2.82, 2.87, 27.51], [-1.53, 2.83, 46.71], [-2.06, 4.39, 45.75], [-7.65, -0.28, 44.92], [-0.85, 4.39, 44.33], [-8.91, -0.27, 43.51], [-8.06, 1.28, 42.65], [-1.31, 2.84, 42.17], [-2.18, 4.39, 41.33], [-7.54, -0.27, 40.48], [-0.81, 4.4, 39.99], [-8.92, -0.27, 39.14], [-8.04, 1.28, 38.29], [-1.3, 2.83, 37.8], [-2.18, 4.39, 36.95], [-7.54, -0.27, 36.1], [-0.81, 4.4, 35.61], [-8.92, -0.27, 34.76], [-8.04, 1.28, 33.91], [-1.3, 2.83, 33.42], [-2.2, 4.39, 32.56], [-7.53, -0.27, 31.79], [-0.78, 4.41, 31.28], [-8.87, -0.25, 30.48], [-7.97, 1.31, 29.6], [-1.19, 2.8, 29.15], [-2.01, 4.39, 28.25], [-7.63, -0.02, 27.37], [-6.02, -0.28, 46.71], [-6.55, 1.28, 45.75], [-3.16, -0.28, 44.92], [-5.34, 1.28, 44.33], [-4.42, -0.27, 43.51], [-3.57, 1.28, 42.65], [-5.8, -0.27, 42.17], [-6.67, 1.28, 41.33], [-3.05, -0.27, 40.48], [-5.3, 1.29, 39.99], [-4.43, -0.27, 39.14], [-3.55, 1.28, 38.29], [-5.8, -0.28, 37.8], [-6.67, 1.28, 36.95], [-3.05, -0.27, 36.1], [-5.3, 1.29, 35.61], [-4.43, -0.27, 34.76], [-3.55, 1.28, 33.91], [-5.8, -0.28, 33.42], [-6.66, 1.29, 32.57], [-3.08, -0.27, 31.73], [-5.35, 1.27, 31.18], [-4.41, -0.33, 30.34], [-3.62, 1.3, 29.56], [-5.84, -0.41, 29.07], [-6.48, 1.2, 28.27], [-3.35, -0.42, 27.67]], "relaxed_positions_A": [[-7.18, 2.07, 7.05], [-7.19, -0.01, 7.85], [-5.39, 1.04, 8.59], [-7.18, -0.0, 9.99], [-5.39, 1.03, 10.74], [-7.18, 2.07, 11.47], [-5.39, 1.04, 12.94], [-7.19, 2.07, 13.67], [-7.19, 0.0, 14.41], [-7.19, 2.07, 15.87], [-7.19, 0.0, 16.61], [-5.39, 1.04, 17.34], [-7.19, 0.0, 18.81], [-5.39, 1.04, 19.54], [-7.19, 2.07, 20.27], [-5.47, 1.15, 21.77], [-7.23, 2.08, 22.42], [-7.27, -0.01, 23.22], [-7.35, 1.95, 25.05], [-7.0, -0.11, 25.36], [-5.35, 1.11, 26.57], [-3.59, 2.07, 7.05], [-3.59, -0.01, 7.85], [-1.79, 1.04, 8.59], [-3.59, -0.0, 9.99], [-1.8, 1.03, 10.74], [-3.59, 2.07, 11.47], [-1.8, 1.04, 12.94], [-3.59, 2.07, 13.67], [-3.59, 0.0, 14.41], [-3.59, 2.07, 15.87], [-3.59, 0.0, 16.61], [-1.8, 1.04, 17.34], [-3.59, 0.0, 18.81], [-1.8, 1.04, 19.54], [-3.59, 2.07, 20.27], [-1.7, 1.14, 21.77], [-3.56, 2.0, 22.48], [-3.58, -0.05, 22.55], [-3.58, 1.76, 24.64], [-3.58, -0.11, 25.73], [-1.76, 1.01, 26.47], [-5.39, -1.04, 7.05], [-5.39, 3.1, 7.85], [-3.59, 4.15, 8.59], [-5.39, 3.11, 9.99], [-3.6, 4.15, 10.74], [-5.39, -1.04, 11.47], [-3.59, 4.15, 12.94], [-5.39, -1.04, 13.67], [-5.39, 3.11, 14.41], [-5.39, -1.04, 15.87], [-5.39, 3.11, 16.61], [-3.59, 4.15, 17.34], [-5.39, 3.11, 18.81], [-3.59, 4.15, 19.54], [-5.39, -1.04, 20.27], [-3.6, 3.97, 21.77], [-5.36, -1.01, 22.46], [-5.53, 3.17, 23.41], [-5.21, -0.43, 24.46], [-5.32, 2.86, 25.43], [-3.65, 4.07, 25.69], [-8.98, -1.04, 7.05], [-0.0, 6.21, 7.85], [-7.18, -2.08, 8.59], [-8.98, 3.11, 9.99], [-7.19, -2.08, 10.74], [-8.98, -1.04, 11.47], [-7.19, -2.07, 12.94], [0.0, 2.07, 13.67], [0.0, 0.0, 14.41], [0.0, 2.07, 15.87], [0.0, 0.0, 16.61], [-7.19, -2.07, 17.34], [0.0, 0.0, 18.81], [-7.19, -2.07, 19.54], [0.0, 2.07, 20.27], [-7.18, -2.09, 21.7], [-8.95, -1.05, 22.46], [-8.89, 3.12, 23.28], [-8.84, -1.11, 25.02], [-0.18, 6.11, 25.47], [-6.3, -1.85, 26.33], [-1.79, 5.19, 7.05], [-1.8, 3.1, 7.85], [-8.98, 1.04, 8.59], [-1.8, 3.11, 9.99], [-0.0, 4.15, 10.74], [-1.8, 5.18, 11.47], [0.0, 4.15, 12.94], [-1.8, 5.19, 13.67], [-1.8, 3.11, 14.41], [-1.8, 5.19, 15.87], [-1.8, 3.11, 16.61], [0.0, 4.15, 17.34], [-1.8, 3.11, 18.81], [0.0, 4.15, 19.54], [-1.8, 5.19, 20.27], [-0.01, 4.15, 21.71], [-1.81, 5.17, 22.49], [-1.69, 3.16, 23.42], [-1.96, -0.56, 24.49], [-1.87, 2.89, 25.53], [-0.94, 4.39, 26.52], [-1.53, -0.29, 46.78], [-2.06, 1.26, 45.83], [-7.65, 2.82, 44.99], [-0.85, 1.27, 44.4], [-8.91, 2.83, 43.58], [-8.06, -1.84, 42.72], [-1.31, -0.29, 42.24], [-2.18, 1.27, 41.41], [-7.54, 2.83, 40.55], [-0.81, 1.28, 40.06], [-8.92, 2.83, 39.22], [-8.04, -1.84, 38.36], [-1.3, -0.29, 37.88], [-2.18, 1.27, 37.03], [-7.54, 2.83, 36.17], [-0.81, 1.28, 35.68], [-8.92, 2.83, 34.84], [-8.04, -1.84, 33.98], [-1.3, -0.29, 33.5], [-2.18, 1.27, 32.64], [-7.53, 2.83, 31.81], [-0.8, 1.27, 31.33], [-8.89, 2.83, 30.47], [-8.04, -1.81, 29.69], [-1.31, -0.27, 29.16], [-2.16, 1.27, 28.39], [-8.27, 3.13, 27.38], [-6.02, 2.82, 46.78], [-6.55, -1.85, 45.83], [-3.15, 2.82, 44.99], [-5.34, -1.84, 44.4], [-4.42, 2.83, 43.58], [-3.57, 4.38, 42.72], [-5.8, 2.83, 42.24], [-6.67, -1.84, 41.41], [-3.05, 2.83, 40.55], [-5.3, -1.83, 40.06], [-4.43, 2.83, 39.22], [-3.55, 4.38, 38.36], [-5.79, 2.82, 37.88], [-6.67, -1.84, 37.03], [-3.05, 2.83, 36.17], [-5.3, -1.83, 35.68], [-4.43, 2.83, 34.84], [-3.55, 4.38, 33.98], [-5.79, 2.82, 33.5], [-6.66, -1.84, 32.65], [-3.08, 2.81, 31.79], [-5.32, 4.36, 31.28], [-4.44, 2.83, 30.41], [-3.47, 4.31, 29.64], [-5.84, 2.88, 28.91], [-6.99, -1.83, 28.15], [-2.84, 2.84, 27.5], [-1.53, 2.82, 46.78], [-2.06, 4.38, 45.83], [-7.65, -0.29, 44.99], [-0.85, 4.38, 44.4], [-8.91, -0.28, 43.58], [-8.06, 1.27, 42.72], [-1.31, 2.83, 42.24], [-2.18, 4.38, 41.41], [-7.54, -0.29, 40.55], [-0.81, 4.39, 40.06], [-8.92, -0.28, 39.22], [-8.04, 1.27, 38.36], [-1.3, 2.82, 37.88], [-2.18, 4.38, 37.03], [-7.54, -0.29, 36.17], [-0.81, 4.39, 35.68], [-8.92, -0.28, 34.84], [-8.04, 1.27, 33.98], [-1.3, 2.82, 33.5], [-2.19, 4.38, 32.63], [-7.53, -0.28, 31.82], [-0.79, 4.39, 31.32], [-8.88, -0.26, 30.51], [-7.98, 1.3, 29.6], [-1.17, 2.79, 29.14], [-2.02, 4.38, 28.27], [-7.65, -0.02, 27.35], [-6.02, -0.29, 46.78], [-6.55, 1.26, 45.83], [-3.15, -0.29, 44.99], [-5.34, 1.27, 44.4], [-4.42, -0.28, 43.58], [-3.57, 1.27, 42.72], [-5.8, -0.29, 42.24], [-6.67, 1.27, 41.41], [-3.05, -0.29, 40.55], [-5.3, 1.28, 40.06], [-4.43, -0.28, 39.22], [-3.55, 1.27, 38.36], [-5.79, -0.29, 37.88], [-6.67, 1.27, 37.03], [-3.05, -0.29, 36.17], [-5.3, 1.28, 35.68], [-4.43, -0.28, 34.84], [-3.55, 1.27, 33.98], [-5.79, -0.29, 33.5], [-6.66, 1.27, 32.64], [-3.07, -0.28, 31.77], [-5.35, 1.26, 31.22], [-4.42, -0.34, 30.38], [-3.61, 1.28, 29.58], [-5.82, -0.41, 29.05], [-6.5, 1.2, 28.27], [-3.33, -0.43, 27.7]], "largest_force_eV_per_A": 0.016}, "notes_on_the_results": {"warnings": ["The crystals have begun to react or mix, and the values include that. These atoms have lost at least half of their shortest bonds to their own crystal, and are bonded to the other: 1 H of MgH₂ (from Mg to Zr)."]}, "run_times": ["structure search with the learned potential PET-MAD and D3 (213 atoms): 634 s on 16 vCPUs (AMD EPYC).", "r²SCAN+rVV10 potentials and edges of a bulk crystal in our DFT code, 2 runs (3 to 6 atoms): 3 to 4 s each on 16 vCPUs (AMD EPYC).", "HSE06 band edges of a bulk crystal in our DFT code, 2 runs (3 to 6 atoms): 4 to 7 s each on 16 vCPUs (AMD EPYC, Intel Xeon).", "r²SCAN+rVV10 relaxation of a slab in our DFT code, 3 runs (105 to 213 atoms): 31 to 509 s each on 16 vCPUs (AMD EPYC).", "r²SCAN+rVV10 single point of a slab in our DFT code, 3 runs (105 to 213 atoms): 27 to 468 s each on 16 vCPUs (AMD EPYC, Intel Xeon)."]}